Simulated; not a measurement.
{"series": "The 180° wall on (010), with the tetragonal pattern reversed and the polar layers in register, which is locally Pbca, moving so that the threefold oxygens pass through the cations' plane, into the next tetrahedron along c, in HfO₂, with a vacancy of O, neutral, at (0.25, 0.75, 0.25) of the non-polar parent's cell", "what_changes": "the cell's width", "about": "These values are gathered from the members' own records, and the series may have further members that aren't given here. A pair of members is compared in the methods that have both. The methods disagree on it if two put it in opposite orders, each by more than any stated margin, and it's otherwise too close to tell if one is within that margin. Signs are counted likewise. A percentage is null where the mean size is within the margin. Agreement between methods doesn't show that they're right.", "quantities": [{"quantity": "the defect's binding energy to the wall, in eV", "methods_and_checks": ["Plane-wave PAW DFT at 0 K in the DFT code. The structures are r²SCAN+rVV10's, and the other methods are single points on those, scaled to their own lattices. No measured binding energy was found. In cells of 1.5 to 2.25 times the area, those of 54 cases in wurtzites changed on average by 7% of their mean size (one more took another form), three in PbTiO₃ by 27% and nine in HfO₂ by 23%."], "members": [{"member": "one defect to 53 Å²", "r²SCAN+rVV10": 0.013, "r²SCAN": 0.013, "PBEsol": 0.014, "LDA": 0.016, "HSE06": 0.011}, {"member": "one defect to 106 Å²", "r²SCAN+rVV10": 0.012, "r²SCAN": 0.011, "PBEsol": 0.013, "LDA": 0.015, "HSE06": 0.009}], "agreement": {"margin": 0.02, "all methods": {"on_each_member's_sign": {"agree": 0, "disagree": 0, "too_close_to_tell": 2}, "on_each_pair's_order": {"agree": 0, "disagree": 0, "too_close_to_tell": 1}}, "r²SCAN against r²SCAN+rVV10": {"on_each_member's_sign": {"agree": 0, "disagree": 0, "too_close_to_tell": 2}, "on_each_pair's_order": {"agree": 0, "disagree": 0, "too_close_to_tell": 1}, "mean_difference": -0.0005, "mean_absolute_difference_as_percent_of_the_mean_size": null, "mean_absolute_difference_in_changes_between_members_as_percent_of_their_mean_size": null}, "PBEsol against r²SCAN+rVV10": {"on_each_member's_sign": {"agree": 0, "disagree": 0, "too_close_to_tell": 2}, "on_each_pair's_order": {"agree": 0, "disagree": 0, "too_close_to_tell": 1}, "mean_difference": 0.001, "mean_absolute_difference_as_percent_of_the_mean_size": null, "mean_absolute_difference_in_changes_between_members_as_percent_of_their_mean_size": null}, "LDA against r²SCAN+rVV10": {"on_each_member's_sign": {"agree": 0, "disagree": 0, "too_close_to_tell": 2}, "on_each_pair's_order": {"agree": 0, "disagree": 0, "too_close_to_tell": 1}, "mean_difference": 0.003, "mean_absolute_difference_as_percent_of_the_mean_size": null, "mean_absolute_difference_in_changes_between_members_as_percent_of_their_mean_size": null}, "HSE06 against r²SCAN+rVV10": {"on_each_member's_sign": {"agree": 0, "disagree": 0, "too_close_to_tell": 2}, "on_each_pair's_order": {"agree": 0, "disagree": 0, "too_close_to_tell": 1}, "mean_difference": -0.0025, "mean_absolute_difference_as_percent_of_the_mean_size": null, "mean_absolute_difference_in_changes_between_members_as_percent_of_their_mean_size": null}}}, {"quantity": "the barrier of the step through the defect, as the mean of its two directions, less the clean wall's, in eV", "methods_and_checks": ["Plane-wave PAW DFT at 0 K in the DFT code. The structures are r²SCAN+rVV10's, and the other methods are single points on those, scaled to their own lattices. These barriers are for a periodic cell, and none has been checked against a measurement. In AlN eight defects' effects on one changed by 100% of their mean size, on average, in a cell of twice the area."], "members": [{"member": "one defect to 53 Å²", "note": "Switching carries the defect along, and a wall that leaves it behind wasn't calculated.", "r²SCAN+rVV10": -0.069, "r²SCAN": -0.064, "PBEsol": -0.065, "LDA": -0.08, "HSE06": -0.065}, {"member": "one defect to 106 Å²", "note": "Switching carries the defect along, and a wall that leaves it behind wasn't calculated.", "r²SCAN+rVV10": -0.207, "r²SCAN": -0.215, "PBEsol": -0.209, "LDA": -0.219, "HSE06": -0.218}], "agreement": {"margin": 0.02, "all methods": {"on_each_member's_sign": {"agree": 2, "disagree": 0}, "on_each_pair's_order": {"agree": 1, "disagree": 0}}, "r²SCAN against r²SCAN+rVV10": {"on_each_member's_sign": {"agree": 2, "disagree": 0}, "on_each_pair's_order": {"agree": 1, "disagree": 0}, "mean_difference": -0.0015, "mean_absolute_difference_as_percent_of_the_mean_size": 4.7, "mean_absolute_difference_in_changes_between_members_as_percent_of_their_mean_size": 9.4}, "PBEsol against r²SCAN+rVV10": {"on_each_member's_sign": {"agree": 2, "disagree": 0}, "on_each_pair's_order": {"agree": 1, "disagree": 0}, "mean_difference": 0.001, "mean_absolute_difference_as_percent_of_the_mean_size": 2.2, "mean_absolute_difference_in_changes_between_members_as_percent_of_their_mean_size": 4.3}, "LDA against r²SCAN+rVV10": {"on_each_member's_sign": {"agree": 2, "disagree": 0}, "on_each_pair's_order": {"agree": 1, "disagree": 0}, "mean_difference": -0.0115, "mean_absolute_difference_as_percent_of_the_mean_size": 8.3, "mean_absolute_difference_in_changes_between_members_as_percent_of_their_mean_size": 0.7}, "HSE06 against r²SCAN+rVV10": {"on_each_member's_sign": {"agree": 2, "disagree": 0}, "on_each_pair's_order": {"agree": 1, "disagree": 0}, "mean_difference": -0.0035, "mean_absolute_difference_as_percent_of_the_mean_size": 5.4, "mean_absolute_difference_in_changes_between_members_as_percent_of_their_mean_size": 10.9}}}, {"quantity": "the highest climb to pass the defect, in the harder direction, less the clean wall's barrier, in eV", "methods_and_checks": ["Plane-wave PAW DFT at 0 K in the DFT code. The structures are r²SCAN+rVV10's, and the other methods are single points on those, scaled to their own lattices. These barriers are for a periodic cell, and none has been checked against a measurement. In AlN eight defects' effects on one changed by 100% of their mean size, on average, in a cell of twice the area."], "members": [{"member": "one defect to 53 Å²", "note": "Switching carries the defect along, and a wall that leaves it behind wasn't calculated.", "r²SCAN+rVV10": 0.063, "r²SCAN": 0.06, "PBEsol": 0.056, "LDA": 0.06, "HSE06": 0.053}, {"member": "one defect to 106 Å²", "note": "Switching carries the defect along, and a wall that leaves it behind wasn't calculated.", "r²SCAN+rVV10": 0.054, "r²SCAN": 0.05, "PBEsol": 0.046, "LDA": 0.049, "HSE06": 0.043}], "agreement": {"margin": 0.02, "all methods": {"on_each_member's_sign": {"agree": 2, "disagree": 0}, "on_each_pair's_order": {"agree": 0, "disagree": 0, "too_close_to_tell": 1}}, "r²SCAN against r²SCAN+rVV10": {"on_each_member's_sign": {"agree": 2, "disagree": 0}, "on_each_pair's_order": {"agree": 0, "disagree": 0, "too_close_to_tell": 1}, "mean_difference": -0.0035, "mean_absolute_difference_as_percent_of_the_mean_size": 6.0, "mean_absolute_difference_in_changes_between_members_as_percent_of_their_mean_size": null}, "PBEsol against r²SCAN+rVV10": {"on_each_member's_sign": {"agree": 2, "disagree": 0}, "on_each_pair's_order": {"agree": 0, "disagree": 0, "too_close_to_tell": 1}, "mean_difference": -0.0075, "mean_absolute_difference_as_percent_of_the_mean_size": 12.8, "mean_absolute_difference_in_changes_between_members_as_percent_of_their_mean_size": null}, "LDA against r²SCAN+rVV10": {"on_each_member's_sign": {"agree": 2, "disagree": 0}, "on_each_pair's_order": {"agree": 0, "disagree": 0, "too_close_to_tell": 1}, "mean_difference": -0.004, "mean_absolute_difference_as_percent_of_the_mean_size": 6.8, "mean_absolute_difference_in_changes_between_members_as_percent_of_their_mean_size": null}, "HSE06 against r²SCAN+rVV10": {"on_each_member's_sign": {"agree": 2, "disagree": 0}, "on_each_pair's_order": {"agree": 0, "disagree": 0, "too_close_to_tell": 1}, "mean_difference": -0.0105, "mean_absolute_difference_as_percent_of_the_mean_size": 17.9, "mean_absolute_difference_in_changes_between_members_as_percent_of_their_mean_size": null}}}]}